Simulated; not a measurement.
{"series": "Co clusters on Mo(110), with half a layer of O in threefold hollows (2×1)", "what_changes": "the number of atoms", "about": "These values are gathered from the members' own records, and the series may have further members that aren't given here. A pair of members is compared in the methods that have both. The methods disagree on it if two put it in opposite orders, each by more than any stated margin, and it's otherwise too close to tell if one is within that margin. Signs are counted likewise. A percentage is null where the mean size is within the margin. Agreement between methods doesn't show that they're right.", "quantities": [{"quantity": "energy per atom over the bulk metal, in eV", "methods_and_checks": ["Slab DFT in our DFT code, on the lowest flat and heaped clusters that a search with learned potentials and DFT found. Each semilocal method relaxed those, and any hybrid's or VASP's values are single points. A positive binding is a gain. One that breaks or much stretches a bond of the slab counts as reacted, and is used only where no other was found, or where most clusters react. A cluster is heaped if an atom sits on top of others, or stands over 1.2 Å above one and clearly further from the slab, so an upright one counts. Any other is called flat, and can be tilted, puckered or even three-dimensional. Either may be a saddle. This method missed our own marks against measurements. In r²SCAN+rVV10, dimers' binding on metals had a median error of 47% (0.09 eV; always guessing the measured median gives 34%), too strong in 6 of 14, with the right sign in 10 of 11 changes over 0.1 eV. Lone atoms' binding, nearly all on metals, had a median error of 26% (0.53 eV; always guessing the measured median gives 15%), too strong in 21 of 26, with the right sign in 48 of 62 changes over 0.1 eV. Whether the flat cluster of six is the lower gave the observed wetting in 50 of 59 pairs, and wrongly said 'wets' in 9 and 'does not wet' in 0, while guessing that metals alone are wetted gets 50. No nitride, silica or passivated face was among these. The search can miss a form's lowest cluster, and the slab, its mesh or a sheet's cell can be too small. A search of twice the effort from another seed, on 25 random pairs whose surface mostly stays intact, ended over 0.1 eV lower for 8 of 129 structures and as much higher for 1 (by at most 1.2 eV, or 11% of that one's binding against free atoms). It found 6 forms that the first hadn't, and missed 3. With a denser mesh (and a metal one layer thicker) or a wider sheet, the binding per atom of 12 clusters of four against free atoms moved by at most 0.09 eV (2%). Heaped less flat moved by at most 0.11 eV (10% of its mean size), but for one case whose new search missed the lowest heap, by 2.0 eV."], "members": [{"member": "2 atoms", "note": "The surface reacts, and a lower structure may well have been missed.", "r²SCAN+rVV10": 1.28, "RPBE": 1.41}, {"member": "3 atoms", "note": "The surface reacts, and a lower structure may well have been missed.", "r²SCAN+rVV10": 1.19, "RPBE": 1.15}], "agreement": {"margin": 0.04, "RPBE against r²SCAN+rVV10": {"on_each_member's_sign": {"agree": 2, "disagree": 0}, "on_each_pair's_order": {"agree": 1, "disagree": 0}, "mean_difference": 0.045, "mean_absolute_difference_as_percent_of_the_mean_size": 6.9, "mean_absolute_difference_in_changes_between_members_as_percent_of_their_mean_size": 188.9}}}]}